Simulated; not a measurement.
{"formula": "Ca2PoI2", "space_group": "P-3m1", "property": "band gap", "method": {"name": "HSE06, without phonons or spin–orbit coupling, but for the values that name the coupling", "program": "dft", "known_error": "We have no test against measurement on compounds of Po or At, and in our tests on 56 of Tl, Pb or Bi, HSE06 without spin–orbit coupling missed the measured gap by 0.5 eV on average, and was usually too wide."}, "notes": ["The change that spin–orbit coupling makes to the gap is from HSE06 made self-consistent with it.", "In our tests on 16 gaps under 4 eV, HSE06 with the coupling was 0.2 eV narrower than measured on average, and it can be 1 eV narrower in an ionic crystal.", "The remaining notes are on the crystal's structure and ground state.", "Nearly all the compounds of Po from which the hull is built are copies of like elements' compounds, so a missing competing phase is likelier than usual."], "structure": {"cell": {"a": 4.535, "c": 10.709}, "sites": [["Ca", "2d", "1/3", "2/3", 0.1782], ["Po", "1a", 0, 0, 0], ["I", "2d", "1/3", "2/3", 0.6604]], "relaxed_in": "r²SCAN+rVV10", "starting_structure": "a guess, made by putting other elements into another crystal's structure, with its cell estimated from like compounds, by learned potentials and a fit to DFT's volumes"}, "values": {"band_gap_eV": 3.03, "gap_type": "indirect", "valence_top_at": "Γ", "conduction_bottom_at": "M", "least_direct_gap_eV": 3.63, "least_direct_gap_at": "Γ", "band_gap_with_spin_orbit_eV": 2.3, "least_direct_gap_with_spin_orbit_eV": 2.91}, "ground_state": {"method": "r²SCAN+rVV10", "program": "dft", "energy_above_hull_meV_per_atom": 5, "band_gap_eV": 2.6, "band_gap_with_spin_orbit_eV": 1.93, "magnetic_order": "none"}, "notes_on_the_results": {"notes": ["The remaining notes are on the crystal's structure and ground state.", "The crystal's relaxation began in space group C2/m with 5 atoms in the primitive cell, and ended within 0.03 Å of the higher symmetry of space group P-3m1."]}, "run_times": {"this_property": ["HSE06 single point with band energies, 2 runs (5 atoms): 9 s (30 k-points, bands at 1 k-point) and 26 s (50 k-points, bands at 4 k-points) on 16 vCPUs.", "HSE06+SOC single point with band energies (5 atoms, 30 k-points, bands at 1 k-point): 4.0 min on 16 vCPUs (Intel Xeon).", "Together these used 74 vCPU-minutes."]}}